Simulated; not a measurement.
{"material": "P4₂/mnm GeO₂(100) on Imma MgB₇(011)", "family": "junctions of semiconductors and insulators", "design": {"substrate": "MgB7", "film": "GeO2", "fit": 1}, "method": "One abrupt interface between two stoichiometric slabs in vacuum, at 0 K, with the film strained to the substrate. Indices are on the axes of each space group's standard setting. Each crystal was relaxed beforehand in r²SCAN+rVV10 in VASP. The learned potential PET-MAD ranked its faces and endings, and with D3 chose the arrangement, and but for magnetic metals and some other magnets set the film's thinning and inner displacements and each slab's far face, which DFT holds as they are. r²SCAN+rVV10 in our DFT code (PAW, 480 eV, dipole correction) relaxed up to 6 Å on each side of the interface, and the same atoms of each slab alone, for up to three pairs of endings. The values are those of the pair with the highest work of separation less the cost of its two cuts, which is the potential's less what the bare slabs gain in DFT. Band edges are those of the unstrained bulk crystals in HSE06, plus any spin–orbit shift from r²SCAN in VASP, lined up by the atoms' potentials in each slab's middle, and followed to the interface along any field there.", "check_against_measurements": {"summary": "The valence offsets were compared with published measurements on 103 pairs, whatever face was measured, and the conduction offsets on 40, many of them derived from measured gaps. They were 0.91 and 0.93 eV off (root mean square). Half of the valence offsets were within 0.38 eV, but 19 missed by over 1 eV, and the worst by 3.9 eV. Sorted afterwards, those with a face that is said to be made neutral by a partly filled plane, or with a warning of a field, did no better than predicting no change, and those with a gap of over 6 eV were about 1.2 eV off. The work and the dipole are unchecked. About a fifth of the library was added after this comparison: most of its magnets, ordered alloys and semimetals, every crystal of over 24 atoms, and those with Pr, Nd or a noble gas.", "properties": {"valence offset": {"bar": "missed, with a mean error in a change of 0.92 eV, against a bar of 0.35 and 1.76 for predicting no change", "least_change_taken_as_resolved": "0.95 eV"}, "conduction offset": {"bar": "missed, with a mean error in a change of 0.70 eV, against a bar of 0.35 and 1.42 for predicting no change", "least_change_taken_as_resolved": "0.95 eV"}}}, "known_limit": "Our DFT code often warns that a k-mesh, which is shifted off Γ, lacks the crystal's symmetry. For 107 bulk crystals with that warning, the HSE06 gaps were within 0.1 eV of VASP's. Its effect on the slabs is untested.", "warnings": ["Only those faces of MgB₇ that have small cells were tried, so it may have one of lower energy.", "Nothing tests how far the two crystals would react in time, or whether this interface could be grown. Other faces, endings or oxygen contents can give very different values."], "caution": "Some of these results are doubtful; see the notes after them.", "substrate": {"formula": "MgB7", "space_group": "Imma", "lattice_lengths_A": [5.954, 10.416, 8.092], "face": "(011)", "cells_in_the_ending": 1, "outer_planes_before_relaxing": "MgB₅, B₄ at 1.1 Å, B at 1.3 Å, B at 2.0 Å", "on_the_relaxed_bare_face": "each element's outermost atom lies at a depth of 0.0 Å for B and 0.2 Å for Mg", "hse06_gap_eV": 2.15, "r2scan_rvv10_gap_without_spin_orbit_coupling_eV": 1.67, "spin_orbit_coupling_included": false, "bare_ionisation_energy_eV": 5.93, "bare_electron_affinity_eV": 3.78}, "film": {"formula": "GeO2", "space_group": "P4_2/mnm", "lattice_lengths_A": [4.4, 4.4, 2.875], "face": "(100)", "cells_in_the_ending": 1, "outer_planes_before_relaxing": "O, Ge at 0.9 Å, O at 1.7 Å, O at 2.2 Å", "on_the_relaxed_bare_face": "each element's outermost atom lies at a depth of 0.0 Å for O and 1.0 Å for Ge", "note": "The lattice lengths are the unstrained crystal's, and the bare levels the strained film's.", "hse06_gap_eV": 3.75, "r2scan_rvv10_gap_without_spin_orbit_coupling_eV": 2.51, "spin_orbit_coupling_included": true, "bare_ionisation_energy_eV": 9.47, "bare_electron_affinity_eV": 5.72}, "fit": "6 cells of GeO₂(100) on 2 of MgB₇(011), with [001] along [100], in 78.5 Å² and 336 atoms; the film is strained by +3.5% and −0.1% in the plane and −1.8% along its normal", "values": {"valence_offset_eV": -3.05, "conduction_offset_eV": -1.45, "work_of_separation_J_per_m2": 2.0, "shortest_distance_across_A": 1.49, "interface_dipole_eV": 0.49, "alignment": "staggered (type II), with the lower conduction edge in GeO₂ and the higher valence edge in MgB₇"}, "standard_errors": {"valence_offset_eV": 0.06, "conduction_offset_eV": 0.06, "interface_dipole_eV": 0.06}, "definitions": {"valence_offset_eV": "The film's valence edge less the substrate's.", "conduction_offset_eV": "The film's conduction edge less the substrate's.", "work_of_separation_J_per_m2": "The energy to part the interface into two relaxed slabs, with the film still strained.", "shortest_distance_across_A": "The shortest distance between an atom of the substrate and one of the film.", "interface_dipole_eV": "How far joining raises the film's levels against the substrate's, from where a common vacuum level puts them.", "standard_errors": "Rough allowances for tied endings, a field in a slab, charge in r²SCAN's bands or a semimetal's gap on the k-mesh. They aren't statistical, and leave out the method's own error."}, "search": ["the learned potential PET-MAD, with D3's dispersion, relaxed 32 placings, and has a work of separation of 2.19 J/m² for this one", "MgB₇ ends, before relaxing and in one cell of its face, in MgB₅, B₄ at 1.1 Å, B at 1.3 Å, B at 2.0 Å", "GeO₂ ends, before relaxing and in one cell of its face, in O, Ge at 0.9 Å, O at 1.7 Å, O at 2.2 Å"], "other_endings": [], "bonding": "shortest distance across 1.49 Å (O–B, the film's atom first); contacts within 1.17 times their covalent radii and 0.7 Å of both atoms' shortest: O–B 8.9 per nm² at 1.49–1.59 Å, O–Mg 2.5 per nm² at 1.99–2.11 Å, Ge–B 3.8 per nm² at 2.04–2.20 Å", "structure": {"cell_A": [[5.954, 0.0, 0.0], [0.0, 13.19, 0.0], [0.0, 0.0, 50.4]], "symbols": "B B Mg B B B B B B B B B B B B Mg Mg B B B B B B B B B B B B Mg B B B B Mg B B B B B B B B B B B B Mg Mg B B B B B B B B B B B B Mg B B B B Mg B B B B B B B B B B B B Mg Mg B B B B B B B B B B B B Mg B B B B Mg B B B B B B B B B B B B Mg Mg B B B B B B B B B B B B Mg B B B B Mg B B B B B B B B B B B B Mg Mg B B B B B B B B B B B B Mg B B B B Mg B B B B B B B B B B B B Mg Mg B B B B B B B B B B B B Mg B B O Ge O O Ge O O Ge O O Ge O O Ge O O Ge O O Ge O O Ge O O Ge O O Ge O O Ge O O Ge O O Ge O O Ge O O Ge O O Ge O O Ge O O Ge O O Ge O O Ge O O Ge O O Ge O O Ge O O Ge O O Ge O O Ge O O Ge O O Ge O O Ge O O Ge O O Ge O O Ge O O Ge O O Ge O O Ge O O Ge O O Ge O O Ge O O Ge O O Ge O O Ge O O Ge O O Ge O O Ge O O Ge O O Ge O O Ge O O Ge O", "substrate_atoms": 192, "positions_from_the_learned_potential_A": [[3.83, 2.18, 7.04], [2.13, 2.18, 7.05], [3.0, 4.42, 7.19], [1.6, 0.4, 7.09], [4.36, 0.41, 7.09], [5.95, 5.99, 7.33], [0.0, 0.29, 7.62], [2.98, 1.0, 7.97], [0.91, 2.99, 8.02], [5.04, 2.99, 8.02], [0.0, 4.53, 8.26], [5.95, 1.72, 8.84], [1.45, 4.09, 9.3], [4.51, 4.1, 9.3], [2.98, 4.87, 9.43], [4.44, 6.51, 9.39], [1.51, 6.5, 9.39], [2.98, 1.47, 9.73], [4.49, 2.37, 9.69], [1.47, 2.37, 9.69], [0.0, 4.81, 10.11], [0.0, 1.98, 10.68], [5.04, 3.52, 10.95], [0.92, 3.52, 10.95], [2.98, 5.56, 11.03], [5.95, 6.39, 10.99], [0.0, 0.64, 11.77], [4.45, 6.16, 11.89], [1.51, 6.16, 11.89], [2.98, 1.88, 11.94], [2.05, 4.41, 12.04], [3.9, 4.41, 12.04], [0.93, 0.48, 13.31], [5.03, 0.48, 13.31], [0.0, 3.01, 13.41], [1.51, 5.32, 13.46], [4.45, 5.32, 13.46], [2.98, 4.25, 13.58], [0.0, 5.15, 14.32], [2.98, 5.94, 14.33], [3.9, 1.35, 14.42], [2.05, 1.35, 14.42], [2.98, 2.88, 14.65], [2.98, 0.07, 15.27], [4.45, 2.5, 15.66], [1.51, 2.5, 15.66], [0.0, 3.37, 15.7], [1.49, 4.93, 15.87], [4.47, 4.93, 15.87], [2.98, 6.49, 16.04], [1.51, 0.77, 16.08], [4.45, 0.77, 16.08], [2.98, 3.19, 16.47], [2.98, 0.38, 17.09], [2.05, 1.92, 17.32], [3.9, 1.92, 17.32], [0.0, 3.92, 17.41], [2.98, 4.71, 17.42], [0.0, 5.6, 18.16], [1.47, 4.53, 18.28], [4.48, 4.53, 18.28], [0.0, 0.25, 18.33], [5.03, 2.78, 18.43], [0.93, 2.78, 18.43], [0.93, 5.45, 19.7], [5.03, 5.45, 19.7], [2.98, 1.38, 19.8], [4.48, 3.69, 19.85], [1.47, 3.69, 19.85], [0.0, 2.62, 19.97], [2.97, 3.51, 20.76], [0.0, 4.3, 20.74], [3.92, 6.33, 20.83], [2.05, 6.33, 20.84], [5.94, 1.27, 20.96], [2.98, 5.06, 21.69], [1.44, 0.88, 21.98], [4.46, 0.89, 21.94], [2.96, 1.72, 22.11], [4.42, 3.33, 22.36], [1.49, 3.31, 22.37], [5.95, 4.88, 22.45], [1.52, 5.76, 22.53], [4.46, 5.75, 22.52], [5.91, 1.57, 22.74], [3.0, 5.33, 23.52], [5.04, 0.3, 23.5], [0.83, 0.29, 23.52], [2.94, 2.1, 24.07], [5.89, 2.98, 23.91], [2.97, 3.87, 24.53], [4.38, 2.8, 24.86], [1.41, 2.74, 24.73], [0.1, 5.5, 24.68], [1.69, 0.88, 24.81], [4.27, 1.03, 24.81], [0.85, 8.77, 7.04], [5.11, 8.77, 7.05], [0.02, 11.01, 7.19], [4.58, 7.0, 7.09], [1.38, 7.01, 7.09], [2.98, 12.58, 7.33], [2.98, 6.88, 7.62], [0.0, 7.6, 7.97], [3.89, 9.58, 8.02], [2.07, 9.58, 8.02], [2.98, 11.12, 8.26], [2.98, 8.31, 8.84], [4.43, 10.69, 9.3], [1.53, 10.69, 9.3], [0.0, 11.46, 9.43], [1.46, 13.1, 9.39], [4.49, 13.1, 9.39], [0.0, 8.07, 9.73], [1.51, 8.96, 9.69], [4.44, 8.96, 9.69], [2.98, 11.4, 10.11], [2.98, 8.57, 10.68], [2.06, 10.12, 10.95], [3.9, 10.12, 10.95], [5.95, 12.15, 11.03], [2.98, 12.98, 10.99], [2.98, 7.23, 11.77], [1.47, 12.76, 11.89], [4.48, 12.76, 11.89], [0.0, 8.47, 11.94], [5.03, 11.0, 12.04], [0.93, 11.0, 12.04], [3.9, 7.08, 13.31], [2.05, 7.08, 13.31], [2.98, 9.61, 13.41], [4.48, 11.92, 13.46], [1.47, 11.92, 13.46], [0.0, 10.85, 13.58], [2.98, 11.74, 14.32], [0.0, 12.53, 14.33], [0.93, 7.94, 14.42], [5.03, 7.94, 14.42], [0.0, 9.47, 14.65], [0.0, 6.67, 15.27], [1.47, 9.09, 15.66], [4.48, 9.09, 15.66], [2.98, 9.96, 15.7], [4.47, 11.52, 15.87], [1.49, 11.52, 15.87], [0.0, 13.08, 16.04], [4.48, 7.36, 16.08], [1.47, 7.36, 16.08], [0.0, 9.78, 16.47], [0.0, 6.98, 17.09], [5.03, 8.51, 17.32], [0.93, 8.51, 17.32], [2.98, 10.51, 17.41], [0.0, 11.3, 17.42], [2.98, 12.2, 18.16], [4.45, 11.13, 18.28], [1.51, 11.13, 18.28], [2.98, 6.84, 18.33], [2.05, 9.37, 18.43], [3.9, 9.37, 18.43], [3.9, 12.04, 19.7], [2.05, 12.04, 19.7], [0.0, 7.98, 19.8], [1.51, 10.29, 19.85], [4.45, 10.29, 19.85], [2.98, 9.22, 19.97], [0.01, 10.09, 20.69], [2.98, 10.91, 20.7], [0.92, 12.92, 20.73], [5.01, 12.93, 20.72], [2.99, 7.86, 21.07], [5.94, 11.64, 21.56], [4.46, 7.48, 22.09], [1.53, 7.49, 22.12], [0.03, 8.37, 22.15], [1.48, 9.94, 22.27], [4.47, 9.91, 22.22], [2.97, 11.46, 22.39], [4.46, 12.35, 22.34], [1.45, 12.33, 22.39], [3.0, 8.18, 22.89], [5.9, 11.97, 23.31], [2.08, 6.94, 23.8], [3.93, 6.92, 23.75], [0.05, 9.02, 23.95], [3.01, 9.76, 23.77], [5.83, 10.73, 24.48], [1.58, 9.63, 24.69], [4.49, 9.65, 24.67], [3.4, 11.96, 24.6], [5.08, 7.79, 24.8], [0.94, 7.81, 24.94], [4.33, 6.84, 43.36], [5.82, 6.33, 42.4], [4.34, 5.26, 41.61], [5.83, 7.55, 41.05], [4.34, 8.44, 40.22], [5.83, 4.89, 39.37], [4.34, 7.08, 38.92], [5.83, 6.24, 38.06], [4.34, 5.42, 37.19], [5.83, 7.62, 36.77], [4.34, 8.44, 35.9], [5.83, 4.87, 35.03], [4.34, 7.07, 34.61], [5.83, 6.24, 33.74], [4.34, 5.42, 32.87], [5.83, 7.62, 32.45], [4.34, 8.44, 31.58], [5.82, 4.9, 30.7], [4.32, 7.21, 30.18], [5.77, 6.18, 29.41], [4.28, 5.5, 28.53], [5.86, 7.5, 27.96], [4.33, 8.26, 27.61], [5.74, 4.86, 26.49], [4.33, 2.44, 43.36], [5.82, 1.94, 42.4], [4.34, 0.86, 41.61], [5.83, 3.15, 41.05], [4.34, 4.04, 40.22], [5.83, 0.49, 39.37], [4.34, 2.69, 38.92], [5.83, 1.85, 38.06], [4.34, 1.02, 37.19], [5.83, 3.22, 36.77], [4.34, 4.05, 35.9], [5.83, 0.47, 35.03], [4.34, 2.67, 34.61], [5.83, 1.85, 33.74], [4.34, 1.02, 32.87], [5.83, 3.22, 32.45], [4.34, 4.05, 31.58], [5.83, 0.46, 30.69], [4.35, 2.71, 30.19], [5.93, 1.79, 29.42], [4.34, 1.03, 28.52], [5.85, 2.99, 27.94], [4.47, 3.52, 26.78], [4.4, 0.02, 25.93], [4.33, 11.23, 43.36], [5.82, 10.73, 42.4], [4.34, 9.66, 41.61], [5.83, 11.94, 41.05], [4.34, 12.84, 40.22], [5.83, 9.28, 39.37], [4.34, 11.48, 38.92], [5.83, 10.64, 38.06], [4.34, 9.82, 37.19], [5.83, 12.01, 36.77], [4.34, 12.84, 35.9], [5.83, 9.27, 35.03], [4.34, 11.47, 34.61], [5.83, 10.64, 33.74], [4.34, 9.82, 32.87], [5.83, 12.01, 32.45], [4.34, 12.84, 31.58], [5.83, 9.28, 30.7], [4.37, 11.52, 30.13], [5.86, 10.59, 29.41], [4.34, 9.74, 28.51], [5.78, 11.84, 27.78], [4.21, 12.74, 27.61], [4.42, 8.65, 25.89], [1.36, 6.84, 43.36], [2.85, 6.33, 42.4], [1.37, 5.26, 41.61], [2.85, 7.55, 41.05], [1.37, 8.44, 40.22], [2.85, 4.89, 39.37], [1.36, 7.08, 38.92], [2.85, 6.24, 38.06], [1.36, 5.42, 37.19], [2.85, 7.62, 36.77], [1.36, 8.44, 35.9], [2.85, 4.87, 35.03], [1.36, 7.07, 34.61], [2.85, 6.24, 33.74], [1.36, 5.42, 32.87], [2.85, 7.62, 32.45], [1.36, 8.44, 31.58], [2.86, 4.89, 30.74], [1.36, 7.1, 30.19], [2.86, 6.17, 29.46], [1.38, 5.39, 28.51], [2.75, 7.54, 27.83], [1.34, 8.4, 26.98], [1.88, 3.93, 25.6], [1.36, 2.44, 43.36], [2.85, 1.94, 42.4], [1.37, 0.86, 41.61], [2.85, 3.15, 41.05], [1.37, 4.04, 40.22], [2.85, 0.49, 39.37], [1.36, 2.69, 38.92], [2.85, 1.85, 38.06], [1.36, 1.02, 37.19], [2.85, 3.22, 36.77], [1.36, 4.05, 35.9], [2.85, 0.47, 35.03], [1.36, 2.67, 34.61], [2.85, 1.85, 33.74], [1.36, 1.02, 32.87], [2.85, 3.22, 32.45], [1.36, 4.05, 31.58], [2.87, 0.46, 30.69], [1.37, 2.81, 30.23], [2.82, 1.86, 29.42], [1.43, 1.06, 28.58], [2.89, 3.23, 27.86], [1.27, 4.04, 27.35], [1.9, 12.98, 25.79], [1.36, 11.23, 43.36], [2.85, 10.73, 42.4], [1.37, 9.66, 41.61], [2.85, 11.94, 41.05], [1.37, 12.84, 40.22], [2.85, 9.28, 39.37], [1.36, 11.48, 38.92], [2.85, 10.64, 38.06], [1.36, 9.82, 37.19], [2.85, 12.01, 36.77], [1.36, 12.84, 35.9], [2.85, 9.27, 35.03], [1.36, 11.47, 34.61], [2.85, 10.64, 33.74], [1.36, 9.82, 32.87], [2.85, 12.01, 32.45], [1.36, 12.84, 31.58], [2.84, 9.31, 30.68], [1.34, 11.5, 30.19], [2.8, 10.63, 29.38], [1.29, 9.69, 28.5], [2.83, 11.78, 27.97], [0.69, 11.63, 26.11], [1.85, 10.14, 26.11]], "relaxed_positions_A": [[3.83, 2.18, 7.04], [2.13, 2.18, 7.05], [3.0, 4.42, 7.19], [1.6, 0.4, 7.09], [4.36, 0.41, 7.09], [5.95, 5.99, 7.33], [0.0, 0.29, 7.62], [2.98, 1.0, 7.97], [0.91, 2.99, 8.02], [5.04, 2.99, 8.02], [0.0, 4.53, 8.26], [5.95, 1.72, 8.84], [1.45, 4.09, 9.3], [4.51, 4.1, 9.3], [2.98, 4.87, 9.43], [4.44, 6.51, 9.39], [1.51, 6.5, 9.39], [2.98, 1.47, 9.73], [4.49, 2.37, 9.69], [1.47, 2.37, 9.69], [0.0, 4.81, 10.11], [0.0, 1.98, 10.68], [5.04, 3.52, 10.95], [0.92, 3.52, 10.95], [2.98, 5.56, 11.03], [5.95, 6.39, 10.99], [0.0, 0.64, 11.77], [4.45, 6.16, 11.89], [1.51, 6.16, 11.89], [2.98, 1.88, 11.94], [2.05, 4.41, 12.04], [3.9, 4.41, 12.04], [0.93, 0.48, 13.31], [5.03, 0.48, 13.31], [0.0, 3.01, 13.41], [1.51, 5.32, 13.46], [4.45, 5.32, 13.46], [2.98, 4.25, 13.58], [0.0, 5.15, 14.32], [2.98, 5.94, 14.33], [3.9, 1.35, 14.42], [2.05, 1.35, 14.42], [2.98, 2.88, 14.65], [2.98, 0.07, 15.27], [4.45, 2.5, 15.66], [1.51, 2.5, 15.66], [0.0, 3.37, 15.7], [1.49, 4.93, 15.87], [4.47, 4.93, 15.87], [2.98, 6.49, 16.04], [1.51, 0.77, 16.08], [4.45, 0.77, 16.08], [2.98, 3.19, 16.47], [2.98, 0.38, 17.09], [2.05, 1.92, 17.32], [3.9, 1.92, 17.32], [0.0, 3.92, 17.41], [2.98, 4.71, 17.42], [0.0, 5.6, 18.16], [1.47, 4.53, 18.28], [4.48, 4.53, 18.28], [0.0, 0.25, 18.33], [5.03, 2.78, 18.43], [0.93, 2.78, 18.43], [0.93, 5.45, 19.7], [5.03, 5.45, 19.7], [2.98, 1.38, 19.8], [4.48, 3.69, 19.85], [1.47, 3.69, 19.85], [0.0, 2.62, 19.97], [2.97, 3.53, 20.76], [0.0, 4.29, 20.72], [3.92, 6.33, 20.83], [2.05, 6.33, 20.84], [5.95, 1.27, 20.99], [2.98, 5.05, 21.68], [1.45, 0.88, 22.02], [4.47, 0.88, 21.97], [2.97, 1.71, 22.16], [4.45, 3.32, 22.39], [1.49, 3.31, 22.41], [5.96, 4.93, 22.38], [1.53, 5.75, 22.51], [4.45, 5.74, 22.5], [5.92, 1.54, 22.78], [2.99, 5.3, 23.51], [5.04, 0.29, 23.54], [0.85, 0.27, 23.57], [2.93, 2.04, 24.13], [5.9, 2.88, 24.0], [2.95, 3.83, 24.55], [4.37, 2.78, 24.89], [1.42, 2.73, 24.79], [0.1, 5.35, 24.66], [1.72, 0.83, 24.88], [4.21, 0.98, 24.85], [0.85, 8.77, 7.04], [5.11, 8.77, 7.05], [0.02, 11.01, 7.19], [4.58, 7.0, 7.09], [1.38, 7.01, 7.09], [2.98, 12.58, 7.33], [2.98, 6.88, 7.62], [0.0, 7.6, 7.97], [3.89, 9.58, 8.02], [2.07, 9.58, 8.02], [2.98, 11.12, 8.26], [2.98, 8.31, 8.84], [4.43, 10.69, 9.3], [1.53, 10.69, 9.3], [0.0, 11.46, 9.43], [1.46, 13.1, 9.39], [4.49, 13.1, 9.39], [0.0, 8.07, 9.73], [1.51, 8.96, 9.69], [4.44, 8.96, 9.69], [2.98, 11.4, 10.11], [2.98, 8.57, 10.68], [2.06, 10.12, 10.95], [3.9, 10.12, 10.95], [5.95, 12.15, 11.03], [2.98, 12.98, 10.99], [2.98, 7.23, 11.77], [1.47, 12.76, 11.89], [4.48, 12.76, 11.89], [0.0, 8.47, 11.94], [5.03, 11.0, 12.04], [0.93, 11.0, 12.04], [3.9, 7.08, 13.31], [2.05, 7.08, 13.31], [2.98, 9.61, 13.41], [4.48, 11.92, 13.46], [1.47, 11.92, 13.46], [0.0, 10.85, 13.58], [2.98, 11.74, 14.32], [0.0, 12.53, 14.33], [0.93, 7.94, 14.42], [5.03, 7.94, 14.42], [0.0, 9.47, 14.65], [0.0, 6.67, 15.27], [1.47, 9.09, 15.66], [4.48, 9.09, 15.66], [2.98, 9.96, 15.7], [4.47, 11.52, 15.87], [1.49, 11.52, 15.87], [0.0, 13.08, 16.04], [4.48, 7.36, 16.08], [1.47, 7.36, 16.08], [0.0, 9.78, 16.47], [0.0, 6.98, 17.09], [5.03, 8.51, 17.32], [0.93, 8.51, 17.32], [2.98, 10.51, 17.41], [0.0, 11.3, 17.42], [2.98, 12.2, 18.16], [4.45, 11.13, 18.28], [1.51, 11.13, 18.28], [2.98, 6.84, 18.33], [2.05, 9.37, 18.43], [3.9, 9.37, 18.43], [3.9, 12.04, 19.7], [2.05, 12.04, 19.7], [0.0, 7.98, 19.8], [1.51, 10.29, 19.85], [4.45, 10.29, 19.85], [2.98, 9.22, 19.97], [0.01, 10.12, 20.7], [2.97, 10.89, 20.7], [0.93, 12.93, 20.76], [5.02, 12.93, 20.73], [2.99, 7.86, 21.07], [5.94, 11.64, 21.59], [4.46, 7.48, 22.11], [1.53, 7.48, 22.12], [0.02, 8.34, 22.2], [1.47, 9.93, 22.31], [4.47, 9.9, 22.25], [2.97, 11.48, 22.37], [4.47, 12.34, 22.36], [1.45, 12.33, 22.41], [2.99, 8.16, 22.91], [5.9, 11.95, 23.35], [2.08, 6.89, 23.79], [3.92, 6.89, 23.77], [0.06, 8.97, 24.0], [3.0, 9.69, 23.85], [5.84, 10.69, 24.53], [1.56, 9.6, 24.74], [4.49, 9.59, 24.73], [3.43, 11.92, 24.58], [5.08, 7.71, 24.82], [0.92, 7.7, 24.94], [4.33, 6.78, 43.43], [5.82, 6.28, 42.47], [4.34, 5.21, 41.68], [5.83, 7.5, 41.12], [4.34, 8.39, 40.29], [5.83, 4.83, 39.44], [4.34, 7.03, 38.99], [5.83, 6.19, 38.13], [4.34, 5.37, 37.26], [5.83, 7.56, 36.84], [4.34, 8.39, 35.97], [5.83, 4.82, 35.1], [4.34, 7.02, 34.68], [5.83, 6.19, 33.81], [4.34, 5.37, 32.94], [5.83, 7.56, 32.52], [4.34, 8.39, 31.65], [5.82, 4.85, 30.79], [4.32, 7.15, 30.26], [5.78, 6.13, 29.48], [4.29, 5.42, 28.62], [5.86, 7.46, 28.05], [4.34, 8.22, 27.67], [5.72, 4.8, 26.54], [4.33, 2.39, 43.43], [5.82, 1.88, 42.47], [4.34, 0.81, 41.68], [5.83, 3.1, 41.12], [4.34, 3.99, 40.29], [5.83, 0.44, 39.44], [4.34, 2.63, 38.99], [5.83, 1.79, 38.13], [4.34, 0.97, 37.26], [5.83, 3.17, 36.84], [4.34, 3.99, 35.97], [5.83, 0.42, 35.1], [4.34, 2.62, 34.68], [5.83, 1.79, 33.81], [4.34, 0.97, 32.94], [5.83, 3.17, 32.52], [4.34, 3.99, 31.65], [5.83, 0.43, 30.79], [4.36, 2.66, 30.27], [5.93, 1.73, 29.49], [4.34, 0.97, 28.61], [5.86, 2.92, 28.01], [4.48, 3.44, 26.83], [4.4, -0.02, 25.96], [4.33, 11.18, 43.43], [5.82, 10.68, 42.47], [4.34, 9.6, 41.68], [5.83, 11.89, 41.12], [4.34, 12.79, 40.29], [5.83, 9.23, 39.44], [4.34, 11.43, 38.99], [5.83, 10.59, 38.13], [4.34, 9.76, 37.26], [5.83, 11.96, 36.84], [4.34, 12.79, 35.97], [5.83, 9.21, 35.1], [4.34, 11.41, 34.68], [5.83, 10.59, 33.81], [4.34, 9.76, 32.94], [5.83, 11.96, 32.52], [4.34, 12.79, 31.65], [5.82, 9.23, 30.79], [4.37, 11.47, 30.23], [5.87, 10.55, 29.49], [4.35, 9.69, 28.61], [5.77, 11.79, 27.84], [4.2, 12.7, 27.64], [4.43, 8.58, 25.95], [1.36, 6.78, 43.43], [2.84, 6.28, 42.47], [1.36, 5.21, 41.68], [2.85, 7.5, 41.12], [1.36, 8.39, 40.29], [2.85, 4.83, 39.44], [1.36, 7.03, 38.99], [2.85, 6.19, 38.13], [1.36, 5.37, 37.26], [2.85, 7.56, 36.84], [1.36, 8.39, 35.97], [2.85, 4.82, 35.1], [1.36, 7.02, 34.68], [2.85, 6.19, 33.81], [1.36, 5.37, 32.94], [2.85, 7.56, 32.52], [1.36, 8.39, 31.65], [2.85, 4.84, 30.82], [1.37, 7.04, 30.27], [2.86, 6.12, 29.52], [1.38, 5.33, 28.59], [2.78, 7.48, 27.92], [1.35, 8.32, 27.01], [1.89, 3.96, 25.66], [1.36, 2.39, 43.43], [2.84, 1.88, 42.47], [1.36, 0.81, 41.68], [2.85, 3.1, 41.12], [1.36, 3.99, 40.29], [2.85, 0.44, 39.44], [1.36, 2.63, 38.99], [2.85, 1.79, 38.13], [1.36, 0.97, 37.26], [2.85, 3.17, 36.84], [1.36, 3.99, 35.97], [2.85, 0.42, 35.1], [1.36, 2.62, 34.68], [2.85, 1.79, 33.81], [1.36, 0.97, 32.94], [2.85, 3.17, 32.52], [1.36, 3.99, 31.65], [2.87, 0.43, 30.79], [1.37, 2.75, 30.31], [2.82, 1.81, 29.48], [1.42, 0.99, 28.67], [2.87, 3.17, 27.94], [1.26, 4.0, 27.4], [1.88, 12.97, 25.92], [1.36, 11.18, 43.43], [2.84, 10.68, 42.47], [1.36, 9.6, 41.68], [2.85, 11.89, 41.12], [1.36, 12.79, 40.29], [2.85, 9.23, 39.44], [1.36, 11.43, 38.99], [2.85, 10.59, 38.13], [1.36, 9.76, 37.26], [2.85, 11.96, 36.84], [1.36, 12.79, 35.97], [2.85, 9.21, 35.1], [1.36, 11.41, 34.68], [2.85, 10.59, 33.81], [1.36, 9.76, 32.94], [2.85, 11.96, 32.52], [1.36, 12.79, 31.65], [2.84, 9.25, 30.77], [1.35, 11.46, 30.28], [2.8, 10.58, 29.45], [1.3, 9.63, 28.64], [2.85, 11.74, 28.05], [0.72, 11.59, 26.17], [1.8, 10.03, 26.23]], "largest_force_eV_per_A": 0.221}, "notes_on_the_results": {"warnings": ["Alone, the slab of MgB₇ has states deep in its gap, as a face that isn't fully reconstructed does. Its bare levels, the dipole and the work may therefore be far from a real surface's, and so may the line-up where the crystals hardly bond.", "The slab of GeO₂ carries a field, by which its levels are put 0.38 eV lower at the interface than in its middle. The values are less sure for that.", "The joined cell has rearranged, moving an atom of Ge in GeO₂ by 1.8 Å, and another search could end elsewhere.", "The crystals have begun to react or mix, and the values include that. These atoms have lost at least half of their shortest bonds to their own crystal, and are bonded to the other: 4 O of GeO₂ (from Ge to B)."]}, "run_times": ["structure search with the learned potential PET-MAD and D3 (336 atoms): 1,215 s on 16 vCPUs (AMD EPYC).", "r²SCAN+rVV10 potentials and edges of a bulk crystal in our DFT code, 2 runs (6 to 32 atoms): 4 to 11 s each on 16 vCPUs (AMD EPYC, Intel Xeon).", "HSE06 band edges of a bulk crystal in our DFT code, 2 runs (6 to 32 atoms): 5 to 22 s each on 16 vCPUs (AMD EPYC, Intel Xeon).", "r²SCAN+rVV10 relaxation of a slab in our DFT code, 3 runs (144 to 336 atoms): 119 to 2,834 s each on 16 vCPUs (AMD EPYC).", "r²SCAN+rVV10 single point of a slab in our DFT code, 3 runs (144 to 336 atoms): 74 to 345 s each on 16 vCPUs (AMD EPYC, Intel Xeon)."]}